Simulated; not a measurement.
{"formula": "Sb3PoO9", "space_group": "Cmcm", "property": "band gap", "method": {"name": "HSE06, without phonons or spin–orbit coupling", "program": "dft", "known_error": "We have no test on such magnets, and in our tests on 44 magnetic insulators of 3d metals HSE06 missed the measured gap by 0.7 eV on average."}, "notes": ["Whether the gap is direct is judged in the zone of the magnetic cell, which is twice as large as the crystal's primitive cell and folds its bands.", "Spin–orbit coupling, which is left out, may narrow this gap.", "In our tests on 27 insulators with polonium, it took 0.7 eV off the gap in the median, and up to 1.5.", "HSE06 with spin–orbit coupling isn't set up here for magnets.", "The remaining notes are on the crystal's structure and ground state.", "Nearly all the compounds of Po from which the hull is built are copies of like elements' compounds, so a missing competing phase is likelier than usual.", "The ground state's band edges weren't searched for again with spin–orbit coupling, so its gap with that may be too wide. The ground state's two gaps alone don't show whether spin–orbit coupling has inverted the bands.", "r²SCAN can choose the wrong magnetic order, or give one to a crystal that really has none."], "caution": "The crystal's structure or ground state is in some doubt; see the notes after the results.", "values": {"band_gap_eV": 1.71, "gap_type": "indirect", "least_direct_gap_eV": 1.92, "band_gap_with_spin_orbit_eV": null, "sizes_of_the_largest_moments_within_atomic_spheres_μB": {"Po": 0.19}}, "structure": {"cell": {"a": 6.497, "b": 8.89, "c": 11.759}, "sites": [["Sb", "4a", 0, 0, 0], ["Sb", "8f", 0, 0.3709, 0.0909], ["Po", "4c", 0, 0.7068, 0.25], ["O", "4c", 0, 0.4462, 0.25], ["O", "8f", 0, 0.1593, 0.1183], ["O", "8f", 0, 0.4, 0.5766], ["O", "16h", 0.1969, 0.1177, 0.595]], "relaxed_in": "r²SCAN", "starting_structure": "a guess, made by putting other elements into another crystal's structure, with its cell estimated from like compounds, by learned potentials and a fit to DFT's volumes"}, "ground_state": {"method": "r²SCAN", "program": "dft", "energy_above_hull_meV_per_atom": 49, "band_gap_eV": 1.06, "band_gap_with_spin_orbit_eV": 0.59, "magnetic_order": "antiferromagnetic"}, "notes_on_the_results": {"notes": ["The remaining notes are on the crystal's structure and ground state.", "The crystal's relaxation moved far from the starting structure."]}, "run_times": {"this_property": ["HSE06 single point with band energies (52 atoms, 12 k-points, bands at 7 k-points, spin-polarised): 2.7 min on 32 vCPUs (Intel Xeon)."]}}